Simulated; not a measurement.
{"material": "Pn-3m SiC₂N₄(100) on Fm-3m YN(100)", "family": "junctions of semiconductors and insulators", "design": {"substrate": "YN", "film": "SiC2N4", "fit": 1}, "method": "Our DFT code. r²SCAN+rVV10 with PAW at 480 eV and a dipole correction, on two stoichiometric slabs that meet at one interface, in vacuum. A metal's slab is about 12 Å thick, and another's about 18 to 22 Å, or less in the densest crystals. The learned potential PET-MAD, with D3, thins the strained film, relaxes each slab's far face, and searches the placings of a few stored endings. It moves a magnetic metal, and some other magnets, only as a whole, and those thin as a usual metal does. For up to three pairs of endings, DFT then relaxes up to 6 Å on each side of the interface, with the rest of the film rigid, and the same atoms of each slab alone. The values are those of the pair with the highest work of separation less the cost of its two cuts, which is the potential's less what the bare slabs gain in DFT. Band edges are the unstrained bulk crystals' in HSE06, plus spin–orbit shifts from r²SCAN in VASP where an element is as heavy as Cu (in a magnet, only with Se, Br, Te or I). They are lined up by the atoms' potentials in each slab's middle, and followed to the interface along any field there. Where a metal's carriers enter r²SCAN's own bands, they are read just behind the relaxed atoms. The crystals were relaxed once beforehand in VASP's r²SCAN+rVV10, and PET-MAD ranked their faces.", "check_against_measurements": {"summary": "The valence offsets were compared with published measurements on 103 pairs, whatever face was measured, and the conduction offsets on 40, many of them derived from measured gaps. They were 0.91 and 0.93 eV off (root mean square). Half of the valence offsets were within 0.38 eV, but 19 missed by over 1 eV, and the worst by 3.9 eV. Sorted afterwards, those with a face that is said to be made neutral by a partly filled plane, or with a warning of a field, did no better than predicting no change, and those with a gap of over 6 eV were about 1.2 eV off. The work and the dipole are unchecked. About a fifth of the library was added after this comparison: most of its magnets, ordered alloys and semimetals, every crystal of over 24 atoms, and those with Pr, Nd or a noble gas.", "properties": {"valence offset": {"bar": "missed, with a mean error in a change of 0.92 eV, against a bar of 0.35 and 1.76 for predicting no change", "least_change_taken_as_resolved": "0.95 eV"}, "conduction offset": {"bar": "missed, with a mean error in a change of 0.70 eV, against a bar of 0.35 and 1.42 for predicting no change", "least_change_taken_as_resolved": "0.95 eV"}}}, "known_limit": "Our DFT code often warns that a k-mesh, which is shifted off Γ, lacks the crystal's symmetry. For 107 bulk crystals with that warning, the HSE06 gaps were within 0.1 eV of VASP's. Its effect on the slabs is untested.", "no_result": "In the learned potential PET-MAD the two crystals' atoms mix at once, so the search found no abrupt interface.", "run_times": ["HSE06 band edges of a bulk crystal in our DFT code, 2 runs (2 to 14 atoms): 5 to 7 s each on 16 vCPUs (AMD EPYC).", "r²SCAN+rVV10 potentials and edges of a bulk crystal in our DFT code, 2 runs (2 to 14 atoms): 4 to 5 s each on 16 vCPUs (AMD EPYC)."]}